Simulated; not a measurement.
{"formula": "KLa(NH2)4", "space_group": "C2/c", "property": "orbital make-up of the electronic states", "method": {"name": "r²SCAN, with Löwdin's projections of the states", "program": "our DFT code", "known_error": "In our tests on 61 crystals, our DFT code and VASP agreed within 0.05 eV on a centre and 1 point on a share nine times in ten, but another choice of orbitals often changes a share by 10 to 60% of itself, and typically moves a centre by 0.1 eV, or by 0.3 for an early metal's d and 0.7 for a metal's p."}, "notes": ["Our DFT code projects the states on free atoms' orbitals, made orthogonal by Löwdin's method, and our own script averages over energy, so counts and shares are approximate.", "A shell's centre is the mean energy of the middle 80% of its filled states, over all its element's atoms, and its marks are the means around their 10% and 90% points. Its count includes its share of the bonds, so a formally empty shell has one too.", "What a shell has below the lowest energy that is counted, as in the 2s bands of N, O and F, is left out, so its count can be short.", "Energies are from the valence-band top, and states are counted down to −12 eV, or −17 for K 3p. A shell may have gaps between its marks, so its centre is a mean and needn't be a level. Weight in a distant band can pull a mark far out, and the centre too.", "The shares of the highest filled and the lowest empty state are means over any states that are degenerate with them. Those within 0.3 eV can differ, since a flatter band nearby can outweigh that state.", "The d shell of La is wide enough to take in part of the neighbours' states, so its weight in the filled states can be too high.", "The f shell of La is empty in the free atom, so its count is mixed in from other states, and its weight in the filled states depends much on the projection.", "The remaining notes are on the crystal's structure and ground state.", "The gap in r²SCAN is typically 20 to 30% too narrow, by our tests."], "caution": "Some of these results are doubtful; see the notes after them.", "values": {"filled_shells": {"K 3p": {"electrons_per_atom": 6.0, "centre_eV": -12.74, "lower_mark_eV": -12.8, "upper_mark_eV": -12.7}, "La 5d": {"electrons_per_atom": 1.2, "centre_eV": -2.22, "lower_mark_eV": -4.3, "upper_mark_eV": -0.5}, "La 4f": {"electrons_per_atom": 0.2, "centre_eV": -1.22, "lower_mark_eV": -3.4, "upper_mark_eV": -0.2}, "N 2p": {"electrons_per_atom": 4.3, "centre_eV": -2.64, "lower_mark_eV": -6.1, "upper_mark_eV": -0.3}, "H 1s": {"electrons_per_atom": 0.4, "centre_eV": -5.63, "lower_mark_eV": -6.3, "upper_mark_eV": -2.8}}, "shares_within_0.3_eV_of_the_valence_band_top_percent": {"N 2p": 91, "La 5d": 3, "La 4f": 1, "the rest": 5}, "shares_within_0.3_eV_of_the_conduction_band_bottom_percent": {"H 1s": 17, "N 2p": 7, "La 4f": 1, "the rest": 75}, "shares_of_the_highest_filled_state_percent": {"N 2p": 94, "La 4f": 1, "the rest": 5}, "shares_of_the_lowest_empty_state_percent": {"H 1s": 16, "N 2p": 4, "the rest": 79}}, "structure": {"cell": {"a": 7.446, "b": 17.065, "c": 6.257, "beta": 121.49}, "sites": [["K", "4e", 0, 0.193, 0.25], ["La", "4e", 0, 0.429, 0.25], ["N", "8f", 0.2219, 0.4509, 0.7213], ["N", "8f", 0.2245, 0.3277, 0.2149], ["H", "8f", 0.1245, 0.1631, 0.7401], ["H", "8f", 0.1322, 0.0241, 0.1953], ["H", "8f", 0.1576, 0.3018, 0.0425], ["H", "8f", 0.2253, 0.4164, 0.857]], "relaxed_in": "r²SCAN", "starting_structure": "a guess, made by putting other elements into another crystal's structure, and relaxing or resizing it with learned potentials"}, "ground_state": {"method": "r²SCAN", "program": "our DFT code", "energy_above_hull_meV_per_atom": 0, "magnetic_order": "none"}, "notes_on_the_results": {"notes": ["The highest energy at which K 3p holds most of the states is −12.61 eV, and the next band begins 6.10 eV above that.", "The rest of the states lies in shells that aren't named, such as most elements' outer s, or in no orbital, as between the atoms. At the conduction-band bottom it is so large that the named shells are a poor description. Most metals' empty p shells aren't projected on, so their neighbours' counts and shares take in part of that weight."]}, "run_times": {"this_property": ["Our DFT code, r²SCAN single point with density of states (28 atoms, 5×5×5 k-mesh, 10×10×10 k-mesh for the density of states): 73 s on 16 vCPUs (Intel Xeon)."]}}